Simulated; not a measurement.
{"formula": "LaCdSnH", "space_group": "P4/nmm", "property": "Bader charges", "method": {"name": "r²SCAN, with Bader's analysis of the density", "program": "our DFT code", "known_error": "In our tests on over 100 crystals, our DFT code's and VASP's mean charges of an element differed by 0.01 e in the median, and by about 0.3 e at most, in perchlorates, where our DFT code's match a calculation with all the electrons."}, "notes": ["A Bader charge is not an oxidation state: in a salt it's usually smaller, and in an alloy it also counts how the atoms share the space.", "Our own script averages the atoms' charges, and gives any maximum of the density on a bond between two like atoms of a non-metal or metalloid to those atoms.", "Electrons between the atoms, as in an electride, count as an atom's unless the density has a maximum there.", "The values leave out spin–orbit coupling."], "values": {"mean_charges_e": {"La": 1.57, "Cd": -0.04, "Sn": -0.86, "H": -0.67}, "mean_basin_volumes_Å3": {"La": 22.9, "Cd": 22.6, "Sn": 30.4, "H": 8.9}}, "structure": {"origin_choice": 2, "cell": {"a": 4.502, "c": 8.364}, "sites": [["La", "2c", 0.25, 0.25, 0.361], ["Cd", "2a", 0.75, 0.25, 0], ["Sn", "2c", 0.25, 0.25, 0.7745], ["H", "2b", 0.75, 0.25, 0.5]], "relaxed_in": "r²SCAN", "starting_structure": "a guess, made by putting other elements into another crystal's structure, and relaxing or resizing it with learned potentials"}, "ground_state": {"method": "r²SCAN", "program": "our DFT code", "energy_above_hull_meV_per_atom": 0, "magnetic_order": "none"}, "run_times": {"this_property": ["Our DFT code, r²SCAN single point with Bader charges (8 atoms, 512 k-points): 18 s on 4 vCPUs (Intel Xeon)."]}}